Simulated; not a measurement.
{"series": "Single impacts of Ar at 25 eV on monoclinic HfO₂(-111), along the normal, aimed at a point 0.1 Å from the highest atom of the first element in the host's formula", "what_changes": "the surface's ending or coverage, and with it the atoms at the aim", "about": "These values are gathered from the members' own records, and the series may have further members that aren't given here. A pair of members is compared in the methods that have both. The methods disagree on it if two put it in opposite orders, each by more than any stated margin, and it's otherwise too close to tell if one is within that margin. Signs are counted likewise. A percentage is null where the mean size is within the margin. Agreement between methods doesn't show that they're right.", "quantities": [{"quantity": "the share of its energy that the projectile takes away, in %", "methods_and_checks": ["Each value is from one trajectory of a neutral atom into a slab at rest, by Born–Oppenheimer dynamics in VASP in the functional that is named. It hasn't been checked against measurements. The periodic cells are small, which can change what leaves and the damage. Such cells were tested against much larger ones with Ar, on a learned potential. Where either cell lost an atom off its top, both lost as many in about 70%. The counts of broken bonds differed by 28% of their mean. Bonds are judged by distance."], "members": [{"member": "bare monoclinic HfO₂(-111)", "note": "In r²SCAN: The Ar is reflected, and keeps 11.40 eV (45.6% of its energy). Nothing else leaves within 543 fs. No bond is left broken or new. Its own record lists a doubt.", "r²SCAN": 45.6, "PBEsol": 45.1, "RPBE": 46.4}, {"member": "chlorinated monoclinic HfO₂(-111), with 2.3 terminal Cl and 6.9 bridging Cl per nm²", "note": "In r²SCAN: The Ar is reflected, and keeps 9.22 eV (36.9% of its energy). Nothing else leaves within 546 fs. No bond is left broken or new. Its own record lists a doubt.", "r²SCAN": 36.9}, {"member": "fluorinated monoclinic HfO₂(-111), with 18.3 F per nm²", "note": "In r²SCAN: The Ar is reflected, and keeps 3.50 eV (14.0% of its energy). Nothing else leaves within 231 fs. Once relaxed, atoms of the slab that have moved by over 1 Å: 2 F (the deepest began 0.7 Å beneath the host's top), of which 1 took a like atom's place. The furthest move is 2.65 Å. Bonds between its remaining atoms that are broken: 4 Hf–F and 3 Hf–O. New ones: 4 Hf–F and 1 Hf–O (2.18 to 2.45 Å).", "r²SCAN": 14.0}, {"member": "hydroxylated monoclinic HfO₂(-111), with 2.3 terminal OH and 2.3 bridging OH per nm²", "note": "In r²SCAN: The Ar is reflected, and keeps 10.84 eV (43.4% of its energy). Nothing else leaves within 541 fs. No bond is left broken or new. Its own record lists a doubt.", "r²SCAN": 43.4}, {"member": "hydroxylated monoclinic HfO₂(-111), with 2.3 terminal OH, 2.3 bridging OH and 2.3 H₂O per nm²", "note": "In r²SCAN: The Ar is reflected, and keeps 10.85 eV (43.4% of its energy). Nothing else leaves within 541 fs. No bond is left broken or new. Its own record lists a doubt.", "r²SCAN": 43.4}, {"member": "fluorinated monoclinic HfO₂(-111), with 18.3 F per nm², after 2.3 exchanges per nm² of O for 2 F", "note": "In r²SCAN: The Ar is reflected, and keeps 6.95 eV (27.8% of its energy). Nothing else leaves within 700 fs. Once relaxed, atoms of the slab that have moved by over 1 Å: 3 F (the deepest began level with the host's top), of which 1 took a like atom's place (1 with no change of bonds, as when a group turns). The furthest move is 7.81 Å. Bonds between its remaining atoms that are broken: 2 Hf–F. New ones: 1 Hf–F (1.89 Å). That is only a rearrangement, within 0.2 eV of the untouched slab's energy. Its own record lists a doubt.", "r²SCAN": 27.8}, {"member": "fluorinated monoclinic HfO₂(-111), with 18.3 F per nm², after adding 3.1 HF per nm²", "note": "In r²SCAN: The Ar is reflected, and keeps 5.48 eV (21.9% of its energy). Nothing else leaves within 318 fs. Once relaxed, atoms of the slab that have moved by over 1 Å: 4 F and 1 H (the deepest began 2.3 Å beneath the host's top), of which 1 took a like atom's place (1 with no change of bonds, as when a group turns). The furthest move is 7.06 Å. Bonds between its remaining atoms that are broken: 2 Hf–F and 1 O–H. New ones: 1 Hf–F and 1 F–H (0.95 to 2.36 Å). Its own record lists a doubt.", "r²SCAN": 21.9, "PBEsol": 24.0, "RPBE": 23.0}, {"member": "hydroxylated monoclinic HfO₂(-111), with 2.3 terminal OH and 2.3 bridging OH per nm², after 3.1 exchanges per nm² of OH for Cl", "note": "In r²SCAN: The Ar is reflected, and keeps 11.02 eV (44.1% of its energy). Nothing else leaves within 543 fs. No bond is left broken or new. Its own record lists a doubt.", "r²SCAN": 44.1}, {"member": "hydroxylated monoclinic HfO₂(-111), with 2.3 terminal OH and 2.3 bridging OH per nm², after adding 3.1 HF per nm²", "note": "In r²SCAN: The Ar is reflected, and keeps 1.77 eV (7.1% of its energy). Knocked off the top: H₂O and HF. Once relaxed, atoms of the slab that have moved by over 1 Å: none. The furthest move is 0.69 Å. Bonds between its remaining atoms that are broken: 1 O–H. New ones: 1 O–H (0.99 Å). Its own record lists a doubt.", "r²SCAN": 7.1}, {"member": "fluorinated monoclinic HfO₂(-111), with 18.3 F per nm², after 4.6 exchanges per nm² of O for 2 F", "note": "In r²SCAN: The Ar is reflected, and keeps 7.35 eV (29.4% of its energy). Nothing else leaves within 429 fs. Once relaxed, atoms of the slab that have moved by over 1 Å: 1 Hf and 2 F (the deepest began 2.5 Å beneath the host's top). The furthest move is 4.26 Å. Bonds between its remaining atoms that are broken: 2 Hf–F. New ones: 4 Hf–F (2.11 to 2.35 Å). Its own record lists a doubt.", "r²SCAN": 29.4}, {"member": "hydroxylated monoclinic HfO₂(-111), with 2.3 terminal OH and 2.3 bridging OH per nm², after 4.6 exchanges per nm² of OH for Cl", "note": "In r²SCAN: The Ar is reflected, and keeps 10.66 eV (42.6% of its energy). Nothing else leaves within 388 fs. No bond is left broken or new. Its own record lists a doubt.", "r²SCAN": 42.6}, {"member": "hydroxylated monoclinic HfO₂(-111), with 2.3 terminal OH and 2.3 bridging OH per nm², after 4.6 exchanges per nm² of OH for F", "note": "In r²SCAN: The Ar is reflected, and keeps 11.03 eV (44.1% of its energy). Nothing else leaves within 391 fs. Once relaxed, atoms of the slab that have moved by over 1 Å: 1 F (it began 0.8 Å above the host's top). The furthest move is 1.06 Å. Bonds between its remaining atoms that are broken: 1 Hf–F. New ones: none. That is only a rearrangement, within 0.2 eV of the untouched slab's energy. Its own record lists a doubt.", "r²SCAN": 44.1}, {"member": "fluorinated monoclinic HfO₂(-111), with 18.3 F per nm², after adding 6.1 HF per nm²", "note": "In r²SCAN: The Ar is reflected, and keeps 3.95 eV (15.8% of its energy). Nothing else leaves within 293 fs. Once relaxed, atoms of the slab that have moved by over 1 Å: 8 F and 2 H (the deepest began 2.2 Å beneath the host's top), of which 4 took a like atom's place (3 with no change of bonds, as when a group turns). The furthest move is 6.86 Å. Bonds between its remaining atoms that are broken: 2 Hf–F, 1 O–H and 1 F–H. New ones: 3 Hf–F and 1 F–H (0.98 to 2.45 Å). Still in the cell, but no longer within a bond's length of the slab: HF. Its own record lists a doubt.", "r²SCAN": 15.8}, {"member": "hydroxylated monoclinic HfO₂(-111), with 2.3 terminal OH and 2.3 bridging OH per nm², after adding 6.1 HF per nm²", "note": "It's left out, since recoils collided across the periodic cell's side. Its own record lists a doubt."}, {"member": "bare monoclinic HfO₂(-111), after adding 10.7 HCl per nm²", "note": "It's left out, since recoils collided across the periodic cell's side. Its own record lists a doubt."}, {"member": "bare monoclinic HfO₂(-111), after adding 10.7 HF per nm²", "note": "In r²SCAN: The Ar is reflected, and keeps 4.71 eV (18.9% of its energy). Knocked off the top: HF. Once relaxed, atoms of the slab that have moved by over 1 Å: 1 Hf, 1 O, 4 F and 5 H (the deepest began 3.9 Å beneath the host's top), of which 2 took a like atom's place (2 with no change of bonds, as when a group turns). The furthest move is 3.72 Å. Bonds between its remaining atoms that are broken: 2 Hf–F. New ones: 3 Hf–F (1.98 to 2.35 Å). Its own record lists a doubt.", "r²SCAN": 18.9}], "agreement": {"margin": 1.0, "all methods": {"on_each_member's_sign": {"agree": 2, "disagree": 0}, "on_each_pair's_order": {"agree": 1, "disagree": 0}}, "PBEsol against r²SCAN": {"on_each_member's_sign": {"agree": 2, "disagree": 0}, "on_each_pair's_order": {"agree": 1, "disagree": 0}, "mean_difference": 0.8, "mean_absolute_difference_as_percent_of_the_mean_size": 3.9, "mean_absolute_difference_in_changes_between_members_as_percent_of_their_mean_size": 11.0}, "RPBE against r²SCAN": {"on_each_member's_sign": {"agree": 2, "disagree": 0}, "on_each_pair's_order": {"agree": 1, "disagree": 0}, "mean_difference": 0.95, "mean_absolute_difference_as_percent_of_the_mean_size": 2.8, "mean_absolute_difference_in_changes_between_members_as_percent_of_their_mean_size": 1.3}}}, {"quantity": "the projectile's greatest depth beneath the top layer of Hf atoms, in Å", "methods_and_checks": ["Each value is from one trajectory of a neutral atom into a slab at rest, by Born–Oppenheimer dynamics in VASP in the functional that is named. It hasn't been checked against measurements. That layer's height is the one above which the slab at rest has about one such atom per 30 Å²."], "members": [{"member": "bare monoclinic HfO₂(-111)", "note": "Its highest Hf, which is bonded to 6 O, lies 0.3 Å above that layer, and its highest atom of any kind 1.2 Å. Its own record lists a doubt.", "r²SCAN": -1.78, "PBEsol": -1.77, "RPBE": -1.81}, {"member": "chlorinated monoclinic HfO₂(-111), with 2.3 terminal Cl and 6.9 bridging Cl per nm²", "note": "Its highest Hf, which is bonded to 3 Cl and 4 O, lies 0.1 Å above that layer, and its highest atom of any kind 2.3 Å. Its own record lists a doubt.", "r²SCAN": -1.7}, {"member": "fluorinated monoclinic HfO₂(-111), with 18.3 F per nm²", "note": "Its highest Hf, which is bonded to 3 O and 5 F, lies 0.3 Å above that layer, and its highest atom of any kind 2.1 Å.", "r²SCAN": -2.07}, {"member": "hydroxylated monoclinic HfO₂(-111), with 2.3 terminal OH and 2.3 bridging OH per nm²", "note": "Its highest Hf, which is bonded to 6 O, lies 0.2 Å above that layer, and its highest atom of any kind 2.5 Å. Its own record lists a doubt.", "r²SCAN": -1.72}, {"member": "hydroxylated monoclinic HfO₂(-111), with 2.3 terminal OH, 2.3 bridging OH and 2.3 H₂O per nm²", "note": "Its highest Hf, which is bonded to 6 O, lies 0.1 Å above that layer, and its highest atom of any kind 2.4 Å. Its own record lists a doubt.", "r²SCAN": -1.59}, {"member": "fluorinated monoclinic HfO₂(-111), with 18.3 F per nm², after 2.3 exchanges per nm² of O for 2 F", "note": "Its highest Hf, which is bonded to 7 F, lies 3.0 Å above that layer, and its highest atom of any kind 4.5 Å. Its own record lists a doubt.", "r²SCAN": -4.6}, {"member": "fluorinated monoclinic HfO₂(-111), with 18.3 F per nm², after adding 3.1 HF per nm²", "note": "Its highest Hf, which is bonded to 6 F, lies 3.2 Å above that layer, and its highest atom of any kind 5.0 Å. Its own record lists a doubt.", "r²SCAN": -4.84, "PBEsol": -4.84, "RPBE": -4.94}, {"member": "hydroxylated monoclinic HfO₂(-111), with 2.3 terminal OH and 2.3 bridging OH per nm², after 3.1 exchanges per nm² of OH for Cl", "note": "Its highest Hf, which is bonded to 1 Cl and 6 O, lies 0.4 Å above that layer, and its highest atom of any kind 2.2 Å. Its own record lists a doubt.", "r²SCAN": -1.88}, {"member": "hydroxylated monoclinic HfO₂(-111), with 2.3 terminal OH and 2.3 bridging OH per nm², after adding 3.1 HF per nm²", "note": "Its highest Hf, which is bonded to 6 O and 1 F, lies 0.3 Å above that layer, and its highest atom of any kind 2.3 Å. Its own record lists a doubt.", "r²SCAN": -2.01}, {"member": "fluorinated monoclinic HfO₂(-111), with 18.3 F per nm², after 4.6 exchanges per nm² of O for 2 F", "note": "Its highest Hf, which is bonded to 6 F, lies 2.9 Å above that layer, and its highest atom of any kind 4.2 Å. Its own record lists a doubt.", "r²SCAN": -4.52}, {"member": "hydroxylated monoclinic HfO₂(-111), with 2.3 terminal OH and 2.3 bridging OH per nm², after 4.6 exchanges per nm² of OH for Cl", "note": "Its highest Hf, which is bonded to 2 Cl and 5 O, lies 0.4 Å above that layer, and its highest atom of any kind 2.2 Å. Its own record lists a doubt.", "r²SCAN": -1.93}, {"member": "hydroxylated monoclinic HfO₂(-111), with 2.3 terminal OH and 2.3 bridging OH per nm², after 4.6 exchanges per nm² of OH for F", "note": "Its highest Hf, which is bonded to 5 O and 2 F, lies 0.3 Å above that layer, and its highest atom of any kind 1.5 Å. Its own record lists a doubt.", "r²SCAN": -1.83}, {"member": "fluorinated monoclinic HfO₂(-111), with 18.3 F per nm², after adding 6.1 HF per nm²", "note": "Its highest Hf, which is bonded to 7 F, lies 3.4 Å above that layer, and its highest atom of any kind 4.9 Å. Its own record lists a doubt.", "r²SCAN": -5.06}, {"member": "hydroxylated monoclinic HfO₂(-111), with 2.3 terminal OH and 2.3 bridging OH per nm², after adding 6.1 HF per nm²", "note": "Its highest Hf, which is bonded to 5 O and 2 F, lies 0.3 Å above that layer, and its highest atom of any kind 3.6 Å. Its own record lists a doubt.", "r²SCAN": -2.52}, {"member": "bare monoclinic HfO₂(-111), after adding 10.7 HCl per nm²", "note": "Its highest Hf, which is bonded to 6 Cl, lies 5.0 Å above that layer, and its highest atom of any kind 7.0 Å. Its own record lists a doubt.", "r²SCAN": -6.75}, {"member": "bare monoclinic HfO₂(-111), after adding 10.7 HF per nm²", "note": "Its highest Hf, which is bonded to 6 F, lies 3.5 Å above that layer, and its highest atom of any kind 5.0 Å. Its own record lists a doubt.", "r²SCAN": -5.14}], "agreement": {"margin": 0.1, "all methods": {"on_each_member's_sign": {"agree": 2, "disagree": 0}, "on_each_pair's_order": {"agree": 1, "disagree": 0}}, "PBEsol against r²SCAN": {"on_each_member's_sign": {"agree": 2, "disagree": 0}, "on_each_pair's_order": {"agree": 1, "disagree": 0}, "mean_difference": 0.005, "mean_absolute_difference_as_percent_of_the_mean_size": 0.2, "mean_absolute_difference_in_changes_between_members_as_percent_of_their_mean_size": 0.3}, "RPBE against r²SCAN": {"on_each_member's_sign": {"agree": 2, "disagree": 0}, "on_each_pair's_order": {"agree": 1, "disagree": 0}, "mean_difference": -0.065, "mean_absolute_difference_as_percent_of_the_mean_size": 2.0, "mean_absolute_difference_in_changes_between_members_as_percent_of_their_mean_size": 2.3}}}, {"quantity": "the greatest kinetic energy of any of the slab's atoms, in eV", "methods_and_checks": ["Each value is from one trajectory of a neutral atom into a slab at rest, by Born–Oppenheimer dynamics in VASP in the functional that is named. It hasn't been checked against measurements."], "members": [{"member": "bare monoclinic HfO₂(-111)", "note": "Its own record lists a doubt.", "r²SCAN": 11.03, "PBEsol": 11.22, "RPBE": 10.78}, {"member": "chlorinated monoclinic HfO₂(-111), with 2.3 terminal Cl and 6.9 bridging Cl per nm²", "note": "Its own record lists a doubt.", "r²SCAN": 7.78}, {"member": "fluorinated monoclinic HfO₂(-111), with 18.3 F per nm²", "r²SCAN": 13.78}, {"member": "hydroxylated monoclinic HfO₂(-111), with 2.3 terminal OH and 2.3 bridging OH per nm²", "note": "Its own record lists a doubt.", "r²SCAN": 11.18}, {"member": "hydroxylated monoclinic HfO₂(-111), with 2.3 terminal OH, 2.3 bridging OH and 2.3 H₂O per nm²", "note": "Its own record lists a doubt.", "r²SCAN": 10.88}, {"member": "fluorinated monoclinic HfO₂(-111), with 18.3 F per nm², after 2.3 exchanges per nm² of O for 2 F", "note": "Its own record lists a doubt.", "r²SCAN": 7.71}, {"member": "fluorinated monoclinic HfO₂(-111), with 18.3 F per nm², after adding 3.1 HF per nm²", "note": "Its own record lists a doubt.", "r²SCAN": 13.02, "PBEsol": 12.21, "RPBE": 12.12}, {"member": "hydroxylated monoclinic HfO₂(-111), with 2.3 terminal OH and 2.3 bridging OH per nm², after 3.1 exchanges per nm² of OH for Cl", "note": "Its own record lists a doubt.", "r²SCAN": 10.57}, {"member": "hydroxylated monoclinic HfO₂(-111), with 2.3 terminal OH and 2.3 bridging OH per nm², after adding 3.1 HF per nm²", "note": "Its own record lists a doubt.", "r²SCAN": 11.64}, {"member": "fluorinated monoclinic HfO₂(-111), with 18.3 F per nm², after 4.6 exchanges per nm² of O for 2 F", "note": "Its own record lists a doubt.", "r²SCAN": 6.07}, {"member": "hydroxylated monoclinic HfO₂(-111), with 2.3 terminal OH and 2.3 bridging OH per nm², after 4.6 exchanges per nm² of OH for Cl", "note": "Its own record lists a doubt.", "r²SCAN": 9.17}, {"member": "hydroxylated monoclinic HfO₂(-111), with 2.3 terminal OH and 2.3 bridging OH per nm², after 4.6 exchanges per nm² of OH for F", "note": "Its own record lists a doubt.", "r²SCAN": 11.71}, {"member": "fluorinated monoclinic HfO₂(-111), with 18.3 F per nm², after adding 6.1 HF per nm²", "note": "Its own record lists a doubt.", "r²SCAN": 9.25}, {"member": "hydroxylated monoclinic HfO₂(-111), with 2.3 terminal OH and 2.3 bridging OH per nm², after adding 6.1 HF per nm²", "note": "Its own record lists a doubt.", "r²SCAN": 13.31}, {"member": "bare monoclinic HfO₂(-111), after adding 10.7 HCl per nm²", "note": "Its own record lists a doubt.", "r²SCAN": 9.42}, {"member": "bare monoclinic HfO₂(-111), after adding 10.7 HF per nm²", "note": "Its own record lists a doubt.", "r²SCAN": 9.08}], "agreement": {"margin": 0.2, "all methods": {"on_each_member's_sign": {"agree": 2, "disagree": 0}, "on_each_pair's_order": {"agree": 1, "disagree": 0}}, "PBEsol against r²SCAN": {"on_each_member's_sign": {"agree": 2, "disagree": 0}, "on_each_pair's_order": {"agree": 1, "disagree": 0}, "mean_difference": -0.31, "mean_absolute_difference_as_percent_of_the_mean_size": 4.2, "mean_absolute_difference_in_changes_between_members_as_percent_of_their_mean_size": 50.3}, "RPBE against r²SCAN": {"on_each_member's_sign": {"agree": 2, "disagree": 0}, "on_each_pair's_order": {"agree": 1, "disagree": 0}, "mean_difference": -0.575, "mean_absolute_difference_as_percent_of_the_mean_size": 4.8, "mean_absolute_difference_in_changes_between_members_as_percent_of_their_mean_size": 32.7}}}, {"quantity": "the potential energy at the step with the greatest force on the projectile, in eV", "methods_and_checks": ["Single points in VASP on structures from one r²SCAN trajectory for each member, counted from the slab at rest and the projectile far away. All the methods share those structures, and what an impact leaves is partly chance, so their agreement doesn't make a jump between members a trend. No such energy has been checked against a measurement."], "members": [{"member": "bare monoclinic HfO₂(-111)", "note": "Its own record lists a doubt.", "r²SCAN": 20.63, "r²SCAN+rVV10": 20.46, "PBEsol": 19.88, "RPBE": 21.46}, {"member": "chlorinated monoclinic HfO₂(-111), with 2.3 terminal Cl and 6.9 bridging Cl per nm²", "note": "Its own record lists a doubt.", "r²SCAN": 18.41, "r²SCAN+rVV10": 18.19, "PBEsol": 17.42, "RPBE": 19.26}, {"member": "fluorinated monoclinic HfO₂(-111), with 18.3 F per nm²", "r²SCAN": 9.07, "r²SCAN+rVV10": 8.95, "PBEsol": 8.63, "RPBE": 9.49}, {"member": "hydroxylated monoclinic HfO₂(-111), with 2.3 terminal OH and 2.3 bridging OH per nm²", "note": "Its own record lists a doubt.", "r²SCAN": 20.35, "r²SCAN+rVV10": 20.16, "PBEsol": 19.6, "RPBE": 21.22}, {"member": "hydroxylated monoclinic HfO₂(-111), with 2.3 terminal OH, 2.3 bridging OH and 2.3 H₂O per nm²", "note": "Its own record lists a doubt.", "r²SCAN": 20.11, "r²SCAN+rVV10": 19.91, "PBEsol": 19.36, "RPBE": 20.98}, {"member": "fluorinated monoclinic HfO₂(-111), with 18.3 F per nm², after 2.3 exchanges per nm² of O for 2 F", "note": "Its own record lists a doubt.", "r²SCAN": 12.2, "r²SCAN+rVV10": 12.06, "PBEsol": 11.6, "RPBE": 12.74}, {"member": "fluorinated monoclinic HfO₂(-111), with 18.3 F per nm², after adding 3.1 HF per nm²", "note": "Its own record lists a doubt.", "r²SCAN": 6.99, "r²SCAN+rVV10": 6.92, "PBEsol": 6.6, "RPBE": 7.31}, {"member": "hydroxylated monoclinic HfO₂(-111), with 2.3 terminal OH and 2.3 bridging OH per nm², after 3.1 exchanges per nm² of OH for Cl", "note": "Its own record lists a doubt.", "r²SCAN": 19.95, "r²SCAN+rVV10": 19.75, "PBEsol": 19.16, "RPBE": 20.84}, {"member": "hydroxylated monoclinic HfO₂(-111), with 2.3 terminal OH and 2.3 bridging OH per nm², after adding 3.1 HF per nm²", "note": "Its own record lists a doubt.", "r²SCAN": 7.57, "r²SCAN+rVV10": 7.45, "PBEsol": 7.15, "RPBE": 7.93}, {"member": "fluorinated monoclinic HfO₂(-111), with 18.3 F per nm², after 4.6 exchanges per nm² of O for 2 F", "note": "Its own record lists a doubt.", "r²SCAN": 15.35, "r²SCAN+rVV10": 15.22, "PBEsol": 14.69, "RPBE": 15.91}, {"member": "hydroxylated monoclinic HfO₂(-111), with 2.3 terminal OH and 2.3 bridging OH per nm², after 4.6 exchanges per nm² of OH for Cl", "note": "Its own record lists a doubt.", "r²SCAN": 18.43, "r²SCAN+rVV10": 18.23, "PBEsol": 17.59, "RPBE": 19.31}, {"member": "hydroxylated monoclinic HfO₂(-111), with 2.3 terminal OH and 2.3 bridging OH per nm², after 4.6 exchanges per nm² of OH for F", "note": "Its own record lists a doubt.", "r²SCAN": 20.72, "r²SCAN+rVV10": 20.53, "PBEsol": 20.0, "RPBE": 21.61, "HSE06": 20.69}, {"member": "fluorinated monoclinic HfO₂(-111), with 18.3 F per nm², after adding 6.1 HF per nm²", "note": "Its own record lists a doubt.", "r²SCAN": 11.96, "r²SCAN+rVV10": 11.82, "PBEsol": 11.44, "RPBE": 12.66}, {"member": "hydroxylated monoclinic HfO₂(-111), with 2.3 terminal OH and 2.3 bridging OH per nm², after adding 6.1 HF per nm²", "note": "Its own record lists a doubt.", "r²SCAN": 9.25, "r²SCAN+rVV10": 9.11, "PBEsol": 8.77, "RPBE": 9.81}, {"member": "bare monoclinic HfO₂(-111), after adding 10.7 HCl per nm²", "note": "Its own record lists a doubt.", "r²SCAN": 7.52, "r²SCAN+rVV10": 7.43, "PBEsol": 6.9, "RPBE": 7.67}, {"member": "bare monoclinic HfO₂(-111), after adding 10.7 HF per nm²", "note": "Its own record lists a doubt.", "r²SCAN": 11.59, "r²SCAN+rVV10": 11.45, "PBEsol": 11.03, "RPBE": 12.15, "HSE06": 11.65}], "agreement": {"margin": 0.2, "all methods": {"on_each_member's_sign": {"agree": 16, "disagree": 0}, "on_each_pair's_order": {"agree": 114, "disagree": 0, "too_close_to_tell": 6}}, "r²SCAN+rVV10 against r²SCAN": {"on_each_member's_sign": {"agree": 16, "disagree": 0}, "on_each_pair's_order": {"agree": 115, "disagree": 0, "too_close_to_tell": 5}, "mean_difference": -0.154, "mean_absolute_difference_as_percent_of_the_mean_size": 1.1, "mean_absolute_difference_in_changes_between_members_as_percent_of_their_mean_size": 0.8}, "PBEsol against r²SCAN": {"on_each_member's_sign": {"agree": 16, "disagree": 0}, "on_each_pair's_order": {"agree": 114, "disagree": 0, "too_close_to_tell": 6}, "mean_difference": -0.642, "mean_absolute_difference_as_percent_of_the_mean_size": 4.5, "mean_absolute_difference_in_changes_between_members_as_percent_of_their_mean_size": 3.2}, "RPBE against r²SCAN": {"on_each_member's_sign": {"agree": 16, "disagree": 0}, "on_each_pair's_order": {"agree": 114, "disagree": 0, "too_close_to_tell": 6}, "mean_difference": 0.641, "mean_absolute_difference_as_percent_of_the_mean_size": 4.5, "mean_absolute_difference_in_changes_between_members_as_percent_of_their_mean_size": 4.4}, "HSE06 against r²SCAN": {"on_each_member's_sign": {"agree": 2, "disagree": 0}, "on_each_pair's_order": {"agree": 1, "disagree": 0}, "mean_difference": 0.015, "mean_absolute_difference_as_percent_of_the_mean_size": 0.3, "mean_absolute_difference_in_changes_between_members_as_percent_of_their_mean_size": 1.0}}}, {"quantity": "the lasting energy of the relaxed slab and of all that left it, in eV", "methods_and_checks": ["Single points in VASP on structures from one r²SCAN trajectory for each member, counted from the slab at rest and the projectile far away. All the methods share those structures, and what an impact leaves is partly chance, so their agreement doesn't make a jump between members a trend. No such energy has been checked against a measurement. The periodic cells are small, which can change what leaves and the damage. Such cells were tested against much larger ones with Ar, on a learned potential. Where either cell lost an atom off its top, both lost as many in about 70%. The counts of broken bonds differed by 28% of their mean. Bonds are judged by distance."], "members": [{"member": "bare monoclinic HfO₂(-111)", "note": "No bond is left broken or new. Its own record lists a doubt."}, {"member": "chlorinated monoclinic HfO₂(-111), with 2.3 terminal Cl and 6.9 bridging Cl per nm²", "note": "No bond is left broken or new. Its own record lists a doubt."}, {"member": "fluorinated monoclinic HfO₂(-111), with 18.3 F per nm²", "r²SCAN": 1.23, "r²SCAN+rVV10": 1.26, "PBEsol": 1.24, "RPBE": 1.0}, {"member": "hydroxylated monoclinic HfO₂(-111), with 2.3 terminal OH and 2.3 bridging OH per nm²", "note": "No bond is left broken or new. Its own record lists a doubt."}, {"member": "hydroxylated monoclinic HfO₂(-111), with 2.3 terminal OH, 2.3 bridging OH and 2.3 H₂O per nm²", "note": "No bond is left broken or new. Its own record lists a doubt."}, {"member": "fluorinated monoclinic HfO₂(-111), with 18.3 F per nm², after 2.3 exchanges per nm² of O for 2 F", "note": "Its own record lists a doubt.", "r²SCAN": 0.12, "r²SCAN+rVV10": 0.13, "PBEsol": 0.11, "RPBE": -0.07}, {"member": "fluorinated monoclinic HfO₂(-111), with 18.3 F per nm², after adding 3.1 HF per nm²", "note": "Its own record lists a doubt.", "r²SCAN": 1.59, "r²SCAN+rVV10": 1.66, "PBEsol": 1.42, "RPBE": 0.96}, {"member": "hydroxylated monoclinic HfO₂(-111), with 2.3 terminal OH and 2.3 bridging OH per nm², after 3.1 exchanges per nm² of OH for Cl", "note": "No bond is left broken or new. Its own record lists a doubt."}, {"member": "hydroxylated monoclinic HfO₂(-111), with 2.3 terminal OH and 2.3 bridging OH per nm², after adding 3.1 HF per nm²", "note": "Its own record lists a doubt.", "r²SCAN": 3.33, "r²SCAN+rVV10": 3.62, "PBEsol": 3.29, "RPBE": 2.09}, {"member": "fluorinated monoclinic HfO₂(-111), with 18.3 F per nm², after 4.6 exchanges per nm² of O for 2 F", "note": "Its own record lists a doubt.", "r²SCAN": 1.65, "r²SCAN+rVV10": 1.44, "PBEsol": 1.61, "RPBE": 2.52}, {"member": "hydroxylated monoclinic HfO₂(-111), with 2.3 terminal OH and 2.3 bridging OH per nm², after 4.6 exchanges per nm² of OH for Cl", "note": "No bond is left broken or new. Its own record lists a doubt."}, {"member": "hydroxylated monoclinic HfO₂(-111), with 2.3 terminal OH and 2.3 bridging OH per nm², after 4.6 exchanges per nm² of OH for F", "note": "Its own record lists a doubt.", "r²SCAN": 0.01, "r²SCAN+rVV10": 0.03, "PBEsol": 0.01, "RPBE": -0.02}, {"member": "fluorinated monoclinic HfO₂(-111), with 18.3 F per nm², after adding 6.1 HF per nm²", "note": "Its own record lists a doubt.", "r²SCAN": 1.84, "r²SCAN+rVV10": 1.83, "PBEsol": 1.73, "RPBE": 1.6}, {"member": "hydroxylated monoclinic HfO₂(-111), with 2.3 terminal OH and 2.3 bridging OH per nm², after adding 6.1 HF per nm²", "note": "It's left out, since recoils collided across the periodic cell's side. Its own record lists a doubt."}, {"member": "bare monoclinic HfO₂(-111), after adding 10.7 HCl per nm²", "note": "It's left out, since recoils collided across the periodic cell's side. Its own record lists a doubt."}, {"member": "bare monoclinic HfO₂(-111), after adding 10.7 HF per nm²", "note": "Its own record lists a doubt.", "r²SCAN": 2.67, "r²SCAN+rVV10": 2.74, "PBEsol": 2.62, "RPBE": 2.5}], "agreement": {"margin": 0.3, "all methods": {"on_each_member's_sign": {"agree": 6, "disagree": 0, "too_close_to_tell": 2}, "on_each_pair's_order": {"agree": 19, "disagree": 3, "too_close_to_tell": 6}}, "r²SCAN+rVV10 against r²SCAN": {"on_each_member's_sign": {"agree": 6, "disagree": 0, "too_close_to_tell": 2}, "on_each_pair's_order": {"agree": 23, "disagree": 0, "too_close_to_tell": 5}, "mean_difference": 0.0338, "mean_absolute_difference_as_percent_of_the_mean_size": 5.7, "mean_absolute_difference_in_changes_between_members_as_percent_of_their_mean_size": 10.8}, "PBEsol against r²SCAN": {"on_each_member's_sign": {"agree": 6, "disagree": 0, "too_close_to_tell": 2}, "on_each_pair's_order": {"agree": 23, "disagree": 0, "too_close_to_tell": 5}, "mean_difference": -0.0512, "mean_absolute_difference_as_percent_of_the_mean_size": 3.5, "mean_absolute_difference_in_changes_between_members_as_percent_of_their_mean_size": 5.1}, "RPBE against r²SCAN": {"on_each_member's_sign": {"agree": 6, "disagree": 0, "too_close_to_tell": 2}, "on_each_pair's_order": {"agree": 20, "disagree": 2, "too_close_to_tell": 6}, "mean_difference": -0.233, "mean_absolute_difference_as_percent_of_the_mean_size": 28.9, "mean_absolute_difference_in_changes_between_members_as_percent_of_their_mean_size": 47.6}}}]}